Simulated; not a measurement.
{"material": "P6₃/m Nb₃S₄(11-20) on R-3m GaGeTe(0001)", "family": "metals on semiconductors and insulators", "design": {"substrate": "GaGeTe", "film": "Nb3S4", "fit": 1}, "method": "One abrupt interface between two stoichiometric slabs in vacuum, at 0 K, with the film strained to the substrate. Indices are on the axes of each space group's standard setting. Each crystal was relaxed beforehand in r²SCAN+rVV10 in VASP. The learned potential PET-MAD ranked its faces and endings, and with D3 chose the arrangement, and but for magnetic metals and some other magnets set the film's thinning and inner displacements and each slab's far face, which DFT holds as they are. r²SCAN+rVV10 in our DFT code (PAW, 480 eV, dipole correction) relaxed up to 6 Å on each side of the interface, and the same atoms of each slab alone, for up to three pairs of endings. The values are those of the pair with the highest work of separation less the cost of its two cuts, which is the potential's less what the bare slabs gain in DFT. Band edges are those of the unstrained bulk crystals in HSE06, plus any spin–orbit shift from r²SCAN in VASP, lined up by the atoms' potentials in each slab's middle, and followed to the interface along any field there.", "check_against_measurements": {"summary": "The barriers were compared with published measurements on 249 pairs, whatever face was measured and with a pair's two barriers related by its measured gap, and were 0.45 eV off for electrons and 0.53 for holes (root mean square), with the largest misses on wide gaps. Their differences between two substrates under one metal beat predicting none, though for electrons only narrowly without the gaps of over 5 eV, but those between two metals on one substrate didn't: they were 0.44 eV off against 0.38, though 70% of those measured at 0.2 eV or more had the right sign. The works were compared with those of 62 pairs, mostly from liquid drops on ceramics or glass and then raised by 28% (the median by which the solid metals' calculated surface energies exceed their liquids' measured surface tensions), and were 0.76 J/m² too high on average, most of all on nitrides, SiC and diamond, and their differences were worse than predicting none (1.04 against 0.54 J/m²). The dipole is unchecked. Where two metals' barriers were calculated to differ by 0.65 eV or more, the measured difference was typically a third of that, so a ranking of metals is the calculation's, and may not hold in real contacts. The 25 electron barriers that were calculated at 0.6 eV or less, with 1.5 eV or more for holes, were 0.5 eV too low on average. About a fifth of the library was added after this comparison: most of its magnets, ordered alloys and semimetals, every crystal of over 24 atoms, and those with Pr, Nd or a noble gas. Eleven electron barriers with those metals, seven of them Cr's, were then 0.77 eV off, or 0.43 without Cr on BN, which was 2.2 eV too low. Three more were stopped unfinished.", "properties": {"electron barrier": {"bar": "missed, with an error in a change of substrate of 0.63 eV, against a bar of 0.40 and 1.31 for predicting no change", "least_change_taken_as_resolved": "0.65 eV"}, "hole barrier": {"bar": "missed, with an error in a change of substrate of 0.80 eV, against a bar of 0.40 and 1.71 for predicting no change", "least_change_taken_as_resolved": "0.8 eV"}}, "failed": {"a barrier's change between two metals on one substrate": "an error of 0.44 eV, against a bar of 0.40 and 0.38 for predicting no change", "work of separation": "an error in a change of 1.04 J/m², against a bar of 0.45 and 0.54 for predicting no change"}}, "known_limit": "Against measurements of liquid metals on crystals with a gap, this method's works of separation did worse than predicting no change. They are those of ideal, clean faces, and can be many times the measured ones, above all on diamond, SiC and nitrides. Our DFT code often warns that a k-mesh, which is shifted off Γ, lacks the crystal's symmetry. For 107 bulk crystals with that warning, the HSE06 gaps were within 0.1 eV of VASP's. Its effect on the slabs is untested.", "warnings": ["Spin–orbit coupling may close or invert GaGeTe's gap, which these edges don't allow for, so they may be out by a few tenths of an eV.", "Nothing tests how far the two crystals would react in time, or whether this interface could be grown. Other faces, endings or oxygen contents can give very different values."], "caution": "Some of these results are doubtful; see the notes after them.", "substrate": {"formula": "GaGeTe", "space_group": "R-3m", "lattice_lengths_A": [4.054, 4.054, 35.182], "face": "(0001)", "cells_in_the_ending": 1, "outer_planes_before_relaxing": "Te, Ga at 1.3 Å", "on_the_relaxed_bare_face": "each element's outermost atom lies at a depth of 0.0 Å for Te, 1.3 Å for Ga and 3.7 Å for Ge", "hse06_gap_eV": 0.8, "r2scan_rvv10_gap_without_spin_orbit_coupling_eV": 0.51, "spin_orbit_coupling_included": true, "bare_ionisation_energy_eV": 4.62, "bare_electron_affinity_eV": 3.82}, "film": {"formula": "Nb3S4", "space_group": "P6_3/m", "lattice_lengths_A": [9.586, 9.586, 3.385], "face": "(11-20)", "cells_in_the_ending": 1, "outer_planes_before_relaxing": "S, Nb at 0.7 Å, NbS at 1.2 Å, NbS₂ at 1.9 Å (the cut goes through a plane of S₂, and leaves it partly filled, with S)", "on_the_relaxed_bare_face": "each element's outermost atom lies at a depth of 0.0 Å for S and 1.0 Å for Nb", "note": "The lattice lengths are the unstrained crystal's, and the bare levels the strained film's.", "bare_work_function_eV": 4.72}, "fit": "2 cells of Nb₃S₄(11-20) on 8 of GaGeTe(0001), with [0001] along [10-10], in 113.9 Å² and 180 atoms; the film is strained by +3.7% and −2.3% in the plane and −0.7% along its normal", "values": {"electron_barrier_eV": 0.25, "hole_barrier_eV": 0.55, "work_of_separation_J_per_m2": 0.27, "shortest_distance_across_A": 3.1, "interface_dipole_eV": 0.65}, "standard_errors": {"electron_barrier_eV": 0.2, "hole_barrier_eV": 0.2, "interface_dipole_eV": 0.2}, "definitions": {"electron_barrier_eV": "The substrate's conduction edge less the Fermi level.", "hole_barrier_eV": "The Fermi level less the substrate's valence edge.", "work_of_separation_J_per_m2": "The energy to part the interface into two relaxed slabs, with the film still strained.", "shortest_distance_across_A": "The shortest distance between an atom of the substrate and one of the film.", "interface_dipole_eV": "How far joining raises the film's levels against the substrate's, from where a common vacuum level puts them.", "standard_errors": "Rough allowances for tied endings, a field in a slab, charge in r²SCAN's bands or a semimetal's gap on the k-mesh. They aren't statistical, and leave out the method's own error."}, "search": ["the learned potential PET-MAD, with D3's dispersion, relaxed 32 placings, and has a work of separation of 0.25 J/m² for this one", "GaGeTe ends, before relaxing and in one cell of its face, in Te, Ga at 1.3 Å", "Nb₃S₄ ends, before relaxing and in one cell of its face, in S, Nb at 0.7 Å, NbS at 1.2 Å, NbS₂ at 1.9 Å (the cut goes through a plane of S₂, and leaves it partly filled, with S)"], "other_endings": [], "bonding": "shortest distance across 3.10 Å (Nb–Te, the film's atom first); contacts within 1.17 times their covalent radii and 0.7 Å of both atoms' shortest: Nb–Te 1.8 per nm² at 3.10–3.18 Å", "structure": {"cell_A": [[0.0, 7.022, 0.0], [-16.215, 0.0, 0.0], [0.0, 0.0, 50.4]], "symbols": "Te Ga Ge Ge Ga Te Te Ga Ge Ge Ga Te Te Ga Ge Ge Ga Te Te Ga Ge Ge Ga Te Te Ga Ge Ge Ga Te Te Ga Ge Ge Ga Te Te Ga Ge Ge Ga Te Te Ga Ge Ge Ga Te Te Ga Ge Ge Ga Te Te Ga Ge Ge Ga Te Te Ga Ge Ge Ga Te Te Ga Ge Ge Ga Te Te Ga Ge Ge Ga Te Te Ga Ge Ge Ga Te Te Ga Ge Ge Ga Te Te Ga Ge Ge Ga Te S Nb S Nb S Nb S S Nb S Nb S Nb S S Nb S Nb S Nb S S Nb S Nb S Nb S S Nb S Nb S Nb S S Nb S Nb S Nb S S Nb S Nb S Nb S S Nb S Nb S Nb S S Nb S Nb S Nb S S Nb S Nb S Nb S S Nb S Nb S Nb S S Nb S Nb S Nb S", "substrate_atoms": 96, "positions_from_the_learned_potential_A": [[-12.15, 0.0, 6.97], [-10.13, 1.17, 8.23], [-10.13, 1.17, 10.65], [-12.16, 2.34, 11.47], [-12.16, 2.34, 13.89], [-10.13, 3.51, 15.15], [-12.16, 2.34, 18.72], [-14.19, 3.51, 19.98], [-10.13, 3.51, 22.4], [-10.15, 1.17, 23.24], [-10.12, 1.13, 25.69], [-12.25, 2.34, 26.93], [-14.18, 3.51, 6.97], [-12.16, 4.68, 8.23], [-12.16, 4.68, 10.65], [-14.19, 5.85, 11.47], [-14.19, 5.85, 13.89], [-12.16, 7.02, 15.15], [-14.19, 5.85, 18.72], [-16.22, 7.02, 19.98], [-12.16, 7.02, 22.4], [-12.15, 4.67, 23.19], [-12.02, 4.66, 25.61], [-14.05, 5.89, 26.74], [-8.1, 0.0, 6.97], [-6.07, 1.17, 8.23], [-6.08, 1.17, 10.65], [-8.11, 2.34, 11.47], [-8.11, 2.34, 13.89], [-6.08, 3.51, 15.15], [-8.11, 2.34, 18.72], [-10.13, 3.51, 19.98], [-6.08, 3.51, 22.4], [-6.08, 1.17, 23.23], [-6.1, 1.15, 25.67], [-8.13, 2.34, 26.94], [-10.13, 3.51, 6.97], [-8.1, 4.68, 8.23], [-8.11, 4.68, 10.65], [-10.13, 5.85, 11.47], [-10.13, 5.85, 13.89], [-8.11, 7.02, 15.15], [-10.13, 5.85, 18.72], [-12.16, 7.02, 19.98], [-8.11, 7.02, 22.4], [-8.11, 4.68, 23.23], [-8.06, 4.67, 25.66], [-10.07, 5.82, 26.98], [-4.05, 0.0, 6.97], [-2.02, 1.17, 8.23], [-2.03, 1.17, 10.65], [-4.05, 2.34, 11.47], [-4.05, 2.34, 13.89], [-2.03, 3.51, 15.15], [-4.05, 2.34, 18.72], [-6.08, 3.51, 19.98], [-2.03, 3.51, 22.4], [-2.05, 1.16, 23.19], [-2.16, 1.14, 25.6], [-4.09, 2.33, 26.98], [-6.07, 3.51, 6.97], [-4.05, 4.68, 8.23], [-4.05, 4.68, 10.65], [-6.08, 5.85, 11.47], [-6.08, 5.85, 13.89], [-4.05, 7.02, 15.15], [-6.08, 5.85, 18.72], [-8.11, 7.02, 19.98], [-4.05, 7.02, 22.4], [-4.05, 4.68, 23.24], [-4.06, 4.66, 25.69], [-6.06, 5.85, 26.96], [-16.21, 0.0, 6.97], [-14.18, 1.17, 8.23], [-14.19, 1.17, 10.65], [-16.22, 2.34, 11.47], [-0.0, 2.34, 13.89], [-14.19, 3.51, 15.15], [-16.22, 2.34, 18.72], [-2.03, 3.51, 19.98], [-14.19, 3.51, 22.4], [-14.19, 1.17, 23.15], [-14.21, 1.24, 25.55], [-0.12, 2.37, 26.67], [-2.02, 3.51, 6.97], [-16.21, 4.68, 8.23], [-16.21, 4.68, 10.65], [-2.03, 5.85, 11.47], [-2.03, 5.85, 13.89], [-0.0, 7.02, 15.15], [-2.03, 5.85, 18.72], [-4.05, 7.02, 19.98], [-0.0, 7.02, 22.4], [-16.21, 4.7, 23.18], [-0.04, 4.75, 25.6], [-2.0, 5.87, 26.97], [-2.12, 5.84, 43.43], [-3.62, 0.58, 42.46], [-9.19, 5.84, 42.31], [-0.66, 0.59, 42.05], [-5.27, 5.85, 43.02], [-7.02, 5.84, 41.31], [-15.15, 5.85, 41.63], [-2.41, 0.58, 40.35], [-9.24, 0.58, 40.59], [-12.03, 0.59, 40.47], [-0.68, 5.84, 39.86], [-6.94, 0.57, 39.65], [-13.44, 5.85, 39.4], [-9.78, 5.84, 38.72], [-15.28, 0.58, 38.71], [-11.61, 0.59, 38.04], [-1.67, 5.83, 37.55], [-8.35, 0.57, 37.44], [-12.98, 5.86, 36.94], [-15.55, 5.85, 36.76], [-6.75, 5.82, 36.78], [-10.2, 0.59, 35.8], [-1.4, 0.56, 35.82], [-3.97, 0.54, 35.65], [-8.6, 5.84, 35.14], [-15.28, 0.58, 35.04], [-5.34, 5.82, 34.57], [-1.7, 5.82, 33.91], [-7.15, 0.57, 33.88], [-3.52, 0.56, 33.2], [-9.89, 5.83, 32.88], [-0.17, 0.55, 32.73], [-4.92, 5.82, 32.14], [-7.58, 5.81, 31.96], [-14.68, 5.86, 32.05], [-2.01, 0.57, 31.03], [-9.65, 0.57, 31.24], [-11.81, 0.52, 30.26], [-0.34, 5.83, 30.51], [-7.48, 0.57, 30.24], [-13.59, 6.03, 29.8], [-15.33, 0.6, 29.18], [-2.12, 2.33, 43.43], [-3.62, 4.09, 42.46], [-9.19, 2.33, 42.31], [-0.66, 4.1, 42.05], [-5.27, 2.34, 43.02], [-7.02, 2.33, 41.31], [-15.15, 2.34, 41.63], [-2.41, 4.09, 40.35], [-9.24, 4.09, 40.59], [-12.03, 4.1, 40.47], [-0.68, 2.33, 39.86], [-6.94, 4.08, 39.65], [-13.44, 2.34, 39.4], [-9.78, 2.33, 38.72], [-15.28, 4.09, 38.71], [-11.61, 4.1, 38.04], [-1.67, 2.32, 37.55], [-8.35, 4.08, 37.44], [-12.98, 2.35, 36.94], [-15.55, 2.34, 36.76], [-6.75, 2.31, 36.78], [-10.2, 4.1, 35.8], [-1.4, 4.07, 35.82], [-3.97, 4.05, 35.65], [-8.6, 2.33, 35.14], [-15.28, 4.09, 35.04], [-5.34, 2.31, 34.57], [-1.69, 2.32, 33.9], [-7.15, 4.08, 33.89], [-3.52, 4.07, 33.21], [-9.89, 2.35, 32.88], [-0.14, 4.09, 32.72], [-4.92, 2.32, 32.14], [-7.58, 2.34, 31.96], [-14.67, 2.28, 32.08], [-2.0, 4.07, 31.04], [-9.74, 4.09, 31.2], [-11.96, 4.11, 30.12], [-0.32, 2.32, 30.55], [-7.57, 4.08, 30.2], [-13.55, 2.12, 29.85], [-15.11, 4.04, 29.27]], "relaxed_positions_A": [[-12.15, 0.0, 6.97], [-10.13, 1.17, 8.23], [-10.13, 1.17, 10.65], [-12.16, 2.34, 11.47], [-12.16, 2.34, 13.89], [-10.13, 3.51, 15.15], [-12.16, 2.34, 18.72], [-14.19, 3.51, 19.98], [-10.13, 3.51, 22.4], [-10.15, 1.16, 23.22], [-10.13, 1.12, 25.68], [-12.25, 2.31, 26.91], [-14.18, 3.51, 6.97], [-12.16, 4.68, 8.23], [-12.16, 4.68, 10.65], [-14.19, 5.85, 11.47], [-14.19, 5.85, 13.89], [-12.16, 7.02, 15.15], [-14.19, 5.85, 18.72], [-16.22, 7.02, 19.98], [-12.16, 7.02, 22.4], [-12.15, 4.66, 23.19], [-12.04, 4.64, 25.61], [-14.06, 5.89, 26.74], [-8.1, 0.0, 6.97], [-6.07, 1.17, 8.23], [-6.08, 1.17, 10.65], [-8.11, 2.34, 11.47], [-8.11, 2.34, 13.89], [-6.08, 3.51, 15.15], [-8.11, 2.34, 18.72], [-10.13, 3.51, 19.98], [-6.08, 3.51, 22.4], [-6.08, 1.16, 23.22], [-6.12, 1.14, 25.66], [-8.14, 2.32, 26.93], [-10.13, 3.51, 6.97], [-8.1, 4.68, 8.23], [-8.11, 4.68, 10.65], [-10.13, 5.85, 11.47], [-10.13, 5.85, 13.89], [-8.11, 7.02, 15.15], [-10.13, 5.85, 18.72], [-12.16, 7.02, 19.98], [-8.11, 7.02, 22.4], [-8.11, 4.67, 23.21], [-8.07, 4.65, 25.65], [-10.08, 5.81, 26.95], [-4.05, 0.0, 6.97], [-2.02, 1.17, 8.23], [-2.03, 1.17, 10.65], [-4.05, 2.34, 11.47], [-4.05, 2.34, 13.89], [-2.03, 3.51, 15.15], [-4.05, 2.34, 18.72], [-6.08, 3.51, 19.98], [-2.03, 3.51, 22.4], [-2.05, 1.15, 23.16], [-2.16, 1.14, 25.56], [-4.09, 2.32, 26.92], [-6.07, 3.51, 6.97], [-4.05, 4.68, 8.23], [-4.05, 4.68, 10.65], [-6.08, 5.85, 11.47], [-6.08, 5.85, 13.89], [-4.05, 7.02, 15.15], [-6.08, 5.85, 18.72], [-8.11, 7.02, 19.98], [-4.05, 7.02, 22.4], [-4.05, 4.68, 23.22], [-4.05, 4.67, 25.66], [-6.06, 5.83, 26.94], [-16.21, 0.0, 6.97], [-14.18, 1.17, 8.23], [-14.19, 1.17, 10.65], [-16.22, 2.34, 11.47], [0.0, 2.34, 13.89], [-14.19, 3.51, 15.15], [-16.22, 2.34, 18.72], [-2.03, 3.51, 19.98], [-14.19, 3.51, 22.4], [-14.19, 1.17, 23.15], [-14.23, 1.23, 25.55], [-0.14, 2.37, 26.64], [-2.02, 3.51, 6.97], [-16.21, 4.68, 8.23], [-16.21, 4.68, 10.65], [-2.03, 5.85, 11.47], [-2.03, 5.85, 13.89], [0.0, 7.02, 15.15], [-2.03, 5.85, 18.72], [-4.05, 7.02, 19.98], [0.0, 7.02, 22.4], [-16.21, 4.7, 23.18], [-0.03, 4.75, 25.59], [-2.01, 5.87, 26.94], [-2.09, 5.84, 43.44], [-3.59, 0.58, 42.47], [-9.15, 5.83, 42.32], [-0.63, 0.58, 42.07], [-5.24, 5.84, 43.03], [-6.98, 5.83, 41.32], [-15.12, 5.84, 41.64], [-2.38, 0.57, 40.37], [-9.2, 0.57, 40.6], [-11.99, 0.58, 40.49], [-0.64, 5.84, 39.88], [-6.91, 0.57, 39.67], [-13.41, 5.84, 39.41], [-9.75, 5.83, 38.73], [-15.25, 0.57, 38.73], [-11.58, 0.58, 38.05], [-1.64, 5.82, 37.56], [-8.32, 0.56, 37.46], [-12.95, 5.86, 36.95], [-15.52, 5.84, 36.78], [-6.72, 5.82, 36.79], [-10.17, 0.58, 35.82], [-1.37, 0.55, 35.84], [-3.94, 0.54, 35.67], [-8.57, 5.84, 35.15], [-15.25, 0.57, 35.05], [-5.31, 5.81, 34.59], [-1.66, 5.8, 33.9], [-7.13, 0.56, 33.9], [-3.48, 0.55, 33.22], [-9.88, 5.79, 32.92], [-0.14, 0.54, 32.72], [-4.86, 5.81, 32.15], [-7.53, 5.78, 32.03], [-14.64, 5.89, 32.03], [-1.99, 0.55, 31.01], [-9.57, 0.56, 31.32], [-11.67, 0.53, 30.25], [-0.31, 5.83, 30.48], [-7.39, 0.56, 30.32], [-13.52, 6.11, 29.79], [-15.38, 0.57, 29.1], [-2.09, 2.33, 43.44], [-3.59, 4.09, 42.47], [-9.15, 2.32, 42.32], [-0.63, 4.09, 42.07], [-5.24, 2.33, 43.03], [-6.98, 2.32, 41.32], [-15.12, 2.33, 41.64], [-2.38, 4.08, 40.37], [-9.2, 4.08, 40.6], [-11.99, 4.09, 40.49], [-0.64, 2.33, 39.88], [-6.91, 4.08, 39.67], [-13.41, 2.33, 39.41], [-9.75, 2.32, 38.73], [-15.25, 4.08, 38.73], [-11.58, 4.09, 38.05], [-1.64, 2.31, 37.56], [-8.32, 4.07, 37.46], [-12.95, 2.35, 36.95], [-15.52, 2.33, 36.78], [-6.72, 2.3, 36.79], [-10.17, 4.09, 35.82], [-1.37, 4.06, 35.84], [-3.94, 4.05, 35.67], [-8.57, 2.33, 35.15], [-15.25, 4.08, 35.05], [-5.31, 2.3, 34.59], [-1.65, 2.32, 33.9], [-7.14, 4.07, 33.92], [-3.47, 4.06, 33.23], [-9.88, 2.35, 32.92], [-0.06, 4.08, 32.7], [-4.86, 2.32, 32.15], [-7.53, 2.37, 32.02], [-14.64, 2.24, 32.06], [-1.95, 4.07, 31.02], [-9.75, 4.08, 31.24], [-11.99, 4.09, 30.2], [-0.31, 2.3, 30.52], [-7.54, 4.08, 30.25], [-13.52, 2.02, 29.82], [-15.12, 4.02, 29.22]], "largest_force_eV_per_A": 0.041}, "notes_on_the_results": {"warnings": ["The Fermi level has reached r²SCAN's own conduction band, whose carriers hold it back, so the barriers are less sure. The edges are read just behind the relaxed atoms.", "Alone, the slab of Nb₃S₄ has rearranged, moving an atom of S by 1.4 Å. Its bare levels are that slab's, and the work is measured against it."]}, "run_times": ["structure search with the learned potential PET-MAD and D3 (180 atoms): 205 s on 16 vCPUs (Intel Xeon).", "r²SCAN+rVV10 potentials and edges of a bulk crystal in our DFT code (6 atoms): 5 s on 16 vCPUs (AMD EPYC).", "HSE06 band edges of a bulk crystal in our DFT code (6 atoms): 15 s on 16 vCPUs (AMD EPYC).", "r²SCAN+rVV10 relaxation of a slab in our DFT code, 3 runs (84 to 180 atoms): 267 to 810 s each on 16 vCPUs (AMD EPYC, Intel Xeon).", "r²SCAN+rVV10 single point of a slab in our DFT code (180 atoms): 425 s on 60 vCPUs (Intel Xeon).", "r²SCAN+rVV10 single point of a slab in our DFT code, 2 runs (84 to 96 atoms): 80 to 200 s each on 16 vCPUs (AMD EPYC)."]}